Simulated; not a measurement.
{"material": "Pnma Sr₂Ge(001) on Pnna SnWO₄(010)", "family": "junctions of semiconductors and insulators", "design": {"substrate": "SnWO4", "film": "Sr2Ge", "fit": 1}, "method": "One abrupt interface between two stoichiometric slabs in vacuum, at 0 K, with the film strained to the substrate. Indices are on the axes of each space group's standard setting. Each crystal was relaxed beforehand in r²SCAN+rVV10 in VASP. The learned potential PET-MAD ranked its faces and endings, and with D3 chose the arrangement, and but for magnetic metals and some other magnets set the film's thinning and inner displacements and each slab's far face, which DFT holds as they are. r²SCAN+rVV10 in our DFT code (PAW, 480 eV, dipole correction) relaxed up to 6 Å on each side of the interface, and the same atoms of each slab alone, for up to three pairs of endings. The values are those of the pair with the highest work of separation less the cost of its two cuts, which is the potential's less what the bare slabs gain in DFT. Band edges are those of the unstrained bulk crystals in HSE06, plus any spin–orbit shift from r²SCAN in VASP, lined up by the atoms' potentials in each slab's middle, and followed to the interface along any field there.", "check_against_measurements": {"summary": "The valence offsets were compared with published measurements on 103 pairs, whatever face was measured, and the conduction offsets on 40, many of them derived from measured gaps. They were 0.91 and 0.93 eV off (root mean square). Half of the valence offsets were within 0.38 eV, but 19 missed by over 1 eV, and the worst by 3.9 eV. Sorted afterwards, those with a face that is said to be made neutral by a partly filled plane, or with a warning of a field, did no better than predicting no change, and those with a gap of over 6 eV were about 1.2 eV off. The work and the dipole are unchecked. About a fifth of the library was added after this comparison: most of its magnets, ordered alloys and semimetals, every crystal of over 24 atoms, and those with Pr, Nd or a noble gas.", "properties": {"valence offset": {"bar": "missed, with a mean error in a change of 0.92 eV, against a bar of 0.35 and 1.76 for predicting no change", "least_change_taken_as_resolved": "0.95 eV"}, "conduction offset": {"bar": "missed, with a mean error in a change of 0.70 eV, against a bar of 0.35 and 1.42 for predicting no change", "least_change_taken_as_resolved": "0.95 eV"}}}, "warnings": ["Nothing tests how far the two crystals would react in time, or whether this interface could be grown. Other faces, endings or oxygen contents can give very different values."], "caution": "Some of these results are doubtful; see the notes after them.", "substrate": {"formula": "SnWO4", "space_group": "Pnna", "lattice_lengths_A": [5.564, 11.667, 4.98], "face": "(010)", "cells_in_the_ending": 1, "outer_planes_before_relaxing": "Sn, O₂ at 1.2 Å, O₂ at 2.4 Å, W₂ at 2.9 Å (the cut goes through a plane of Sn₂, and leaves it partly filled, with Sn)", "on_the_relaxed_bare_face": "each element's outermost atom lies at a depth of 0.0 Å for Sn, 0.8 Å for O and 2.5 Å for W", "hse06_gap_eV": 1.78, "r2scan_rvv10_gap_without_spin_orbit_coupling_eV": 1.25, "spin_orbit_coupling_included": true, "bare_ionisation_energy_eV": 5.54, "bare_electron_affinity_eV": 3.76}, "film": {"formula": "Sr2Ge", "space_group": "Pnma", "lattice_lengths_A": [8.11, 5.14, 9.569], "face": "(001)", "cells_in_the_ending": 1, "outer_planes_before_relaxing": "Sr, SrGe at 0.8 Å, SrGe at 2.5 Å", "on_the_relaxed_bare_face": "each element's outermost atom lies at a depth of 0.0 Å for Sr and 0.8 Å for Ge", "note": "The lattice lengths are the unstrained crystal's, and the bare levels the strained film's.", "hse06_gap_eV": 0.78, "r2scan_rvv10_gap_without_spin_orbit_coupling_eV": 0.64, "spin_orbit_coupling_included": true, "bare_ionisation_energy_eV": 2.67, "bare_electron_affinity_eV": 1.88}, "fit": "2 cells of Sr₂Ge(001) on 3 of SnWO₄(010), with [010] along [001], in 83.1 Å² and 204 atoms; the film is strained by +2.9% and −3.1% in the plane and +0.5% along its normal", "values": {"valence_offset_eV": 1.6, "conduction_offset_eV": 0.61, "work_of_separation_J_per_m2": 1.35, "shortest_distance_across_A": 2.41, "interface_dipole_eV": -1.27, "alignment": "staggered (type II), with the lower conduction edge in SnWO₄ and the higher valence edge in Sr₂Ge"}, "standard_errors": {"valence_offset_eV": 0.2, "conduction_offset_eV": 0.2, "interface_dipole_eV": 0.2}, "definitions": {"valence_offset_eV": "The film's valence edge less the substrate's.", "conduction_offset_eV": "The film's conduction edge less the substrate's.", "work_of_separation_J_per_m2": "The energy to part the interface into two relaxed slabs, with the film still strained.", "shortest_distance_across_A": "The shortest distance between an atom of the substrate and one of the film.", "interface_dipole_eV": "How far joining raises the film's levels against the substrate's, from where a common vacuum level puts them.", "standard_errors": "Rough allowances for tied endings, a field in a slab, charge in r²SCAN's bands or a semimetal's gap on the k-mesh. They aren't statistical, and leave out the method's own error."}, "search": ["the learned potential PET-MAD, with D3's dispersion, relaxed 32 placings, and has a work of separation of 1.38 J/m² for this one", "SnWO₄ ends, before relaxing and in one cell of its face, in Sn, O₂ at 1.2 Å, O₂ at 2.4 Å, W₂ at 2.9 Å (the cut goes through a plane of Sn₂, and leaves it partly filled, with Sn)", "Sr₂Ge ends, before relaxing and in one cell of its face, in Sr, SrGe at 0.8 Å, SrGe at 2.5 Å"], "other_endings": [], "bonding": "shortest distance across 2.41 Å (Sr–O, the film's atom first); contacts within 1.17 times their covalent radii and 0.7 Å of both atoms' shortest: Sr–O 13.2 per nm² at 2.41–3.03 Å, Ge–Sn 2.4 per nm² at 2.53–2.58 Å, Sr–Sn 1.2 per nm² at 3.15 Å", "structure": {"cell_A": [[4.98, 0.0, 0.0], [0.0, 16.692, 0.0], [0.0, 0.0, 60.48]], "symbols": "Sn O O O O W W O O O O Sn Sn O O O O W W O O O O Sn Sn O O O O W W O O O O Sn Sn O O O O W W O O O O Sn Sn O O O O W W O O O O Sn Sn O O O O W W O O O O Sn Sn O O O O W W O O O O Sn Sn O O O O W W O O O O Sn Sn O O O O W W O O O O Sn Sn O O O O W W O O O O Sn Sn O O O O W W O O O O Sn Sn O O O O W W O O O O Sn Sr Ge Sr Sr Ge Sr Sr Ge Sr Sr Ge Sr Sr Ge Sr Sr Ge Sr Sr Ge Sr Sr Ge Sr Sr Ge Sr Sr Ge Sr Sr Ge Sr Sr Ge Sr Sr Ge Sr Sr Ge Sr Sr Ge Sr Sr Ge Sr Sr Ge Sr Sr Ge Sr Sr Ge Sr Sr Ge Sr", "substrate_atoms": 144, "positions_from_the_learned_potential_A": [[3.76, 3.9, 6.94], [0.46, 4.72, 7.84], [4.38, 2.09, 7.79], [2.32, 0.75, 8.92], [2.75, 3.66, 8.88], [3.7, 1.72, 9.45], [1.23, 4.56, 9.5], [4.81, 0.43, 10.03], [0.26, 3.18, 10.06], [1.99, 5.02, 11.19], [2.98, 2.25, 11.12], [3.59, 4.17, 12.35], [1.39, 1.39, 12.35], [2.98, 0.55, 13.57], [2.0, 3.33, 13.57], [4.98, 4.86, 14.71], [0.0, 2.08, 14.71], [1.24, 3.68, 15.27], [3.73, 0.89, 15.27], [2.49, 4.86, 15.83], [2.49, 2.08, 15.83], [4.49, 0.55, 16.97], [0.49, 3.33, 16.97], [3.88, 4.17, 18.19], [1.1, 1.39, 18.19], [0.49, 5.01, 19.4], [4.49, 2.23, 19.4], [2.49, 0.7, 20.55], [2.49, 3.48, 20.55], [3.73, 1.89, 21.1], [1.24, 4.67, 21.1], [0.0, 0.7, 21.66], [4.98, 3.48, 21.66], [2.0, 5.01, 22.81], [2.98, 2.23, 22.81], [3.59, 4.17, 24.02], [1.39, 1.39, 24.02], [2.98, 0.61, 25.23], [2.03, 3.34, 25.31], [4.98, 4.88, 26.49], [0.06, 2.02, 26.47], [1.24, 3.61, 26.97], [3.78, 0.73, 26.87], [2.47, 4.84, 27.63], [2.6, 2.13, 27.62], [4.42, 0.53, 28.72], [0.65, 3.18, 28.72], [1.41, 1.06, 29.04], [3.76, 9.47, 6.94], [0.46, 10.29, 7.84], [4.38, 7.65, 7.79], [2.32, 6.31, 8.92], [2.75, 9.22, 8.88], [3.7, 7.29, 9.45], [1.23, 10.12, 9.5], [4.81, 5.99, 10.03], [0.26, 8.75, 10.06], [1.99, 10.58, 11.19], [2.98, 7.81, 11.12], [3.59, 9.74, 12.35], [1.39, 6.95, 12.35], [2.98, 6.12, 13.57], [2.0, 8.9, 13.57], [4.98, 10.43, 14.71], [0.0, 7.65, 14.71], [1.24, 9.24, 15.27], [3.73, 6.46, 15.27], [2.49, 10.43, 15.83], [2.49, 7.65, 15.83], [4.49, 6.12, 16.97], [0.49, 8.9, 16.97], [3.88, 9.74, 18.19], [1.1, 6.95, 18.19], [0.49, 10.57, 19.4], [4.49, 7.79, 19.4], [2.49, 6.26, 20.55], [2.49, 9.05, 20.55], [3.73, 7.45, 21.1], [1.24, 10.23, 21.1], [0.0, 6.26, 21.66], [4.98, 9.05, 21.66], [2.0, 10.57, 22.81], [2.98, 7.79, 22.81], [3.59, 9.74, 24.02], [1.39, 6.95, 24.02], [2.95, 6.13, 25.3], [2.02, 8.92, 25.49], [0.02, 10.45, 26.82], [4.86, 7.74, 26.67], [1.29, 9.16, 27.17], [3.72, 6.36, 26.97], [2.5, 10.45, 27.68], [2.33, 7.43, 27.75], [4.44, 6.07, 28.74], [0.77, 8.84, 29.09], [1.17, 6.85, 29.5], [3.76, 15.03, 6.94], [0.46, 15.85, 7.84], [4.38, 13.21, 7.79], [2.32, 11.88, 8.92], [2.75, 14.79, 8.88], [3.7, 12.85, 9.45], [1.23, 15.69, 9.5], [4.81, 11.55, 10.03], [0.26, 14.31, 10.06], [1.99, 16.15, 11.19], [2.98, 13.38, 11.12], [3.59, 15.3, 12.35], [1.39, 12.52, 12.35], [2.98, 11.68, 13.57], [2.0, 14.46, 13.57], [4.98, 15.99, 14.71], [0.0, 13.21, 14.71], [1.24, 14.8, 15.27], [3.73, 12.02, 15.27], [2.49, 15.99, 15.83], [2.49, 13.21, 15.83], [4.49, 11.68, 16.97], [0.49, 14.46, 16.97], [3.88, 15.3, 18.19], [1.1, 12.52, 18.19], [0.49, 16.14, 19.4], [4.49, 13.36, 19.4], [2.49, 11.83, 20.55], [2.49, 14.61, 20.55], [3.73, 13.02, 21.1], [1.24, 15.8, 21.1], [0.0, 11.83, 21.66], [4.98, 14.61, 21.66], [2.0, 16.14, 22.81], [2.98, 13.36, 22.81], [3.59, 15.3, 24.02], [1.39, 12.52, 24.02], [2.99, 11.73, 25.38], [1.94, 14.64, 25.21], [4.77, 15.86, 26.52], [0.09, 13.16, 26.5], [1.2, 14.57, 26.91], [3.72, 11.85, 27.13], [2.24, 16.25, 27.61], [2.61, 13.43, 27.42], [4.21, 12.19, 28.91], [0.77, 14.44, 28.77], [0.99, 12.69, 30.04], [1.09, 11.76, 53.54], [3.58, 10.05, 52.75], [3.58, 15.23, 52.88], [1.09, 9.1, 51.14], [1.09, 14.21, 51.06], [3.58, 12.03, 50.29], [3.58, 16.17, 48.81], [1.09, 10.1, 48.16], [1.09, 13.4, 47.88], [3.58, 10.89, 46.41], [3.58, 14.2, 46.13], [1.09, 8.12, 45.47], [1.09, 12.29, 44.01], [3.58, 10.02, 43.36], [3.58, 15.06, 43.08], [1.09, 9.22, 41.6], [1.1, 14.27, 41.32], [3.59, 12.0, 40.67], [3.58, 16.17, 39.2], [1.09, 10.1, 38.55], [1.09, 13.4, 38.27], [3.58, 10.89, 36.79], [3.58, 14.2, 36.51], [1.13, 8.17, 35.68], [1.04, 12.19, 34.27], [3.57, 9.91, 33.72], [3.5, 15.04, 33.53], [1.08, 9.69, 31.41], [1.01, 14.5, 31.98], [3.47, 14.91, 29.37], [1.09, 3.41, 53.54], [3.58, 1.71, 52.75], [3.58, 6.88, 52.88], [1.09, 0.76, 51.14], [1.09, 5.86, 51.06], [3.58, 3.68, 50.29], [3.58, 7.82, 48.81], [1.09, 1.75, 48.16], [1.09, 5.06, 47.88], [3.58, 2.55, 46.41], [3.58, 5.85, 46.13], [1.09, 16.47, 45.47], [1.09, 3.95, 44.01], [3.58, 1.68, 43.36], [3.58, 6.72, 43.08], [1.09, 0.88, 41.6], [1.1, 5.92, 41.32], [3.59, 3.65, 40.67], [3.58, 7.82, 39.2], [1.09, 1.75, 38.55], [1.09, 5.06, 38.27], [3.58, 2.55, 36.79], [3.58, 5.85, 36.51], [1.07, 16.46, 35.87], [1.14, 3.98, 34.44], [3.46, 1.64, 33.9], [3.67, 6.79, 33.14], [0.96, 1.01, 32.2], [1.24, 5.5, 31.69], [3.54, 3.95, 29.7]], "relaxed_positions_A": [[3.76, 3.9, 6.94], [0.46, 4.72, 7.84], [4.38, 2.09, 7.79], [2.32, 0.75, 8.92], [2.75, 3.66, 8.88], [3.7, 1.72, 9.45], [1.23, 4.56, 9.5], [4.81, 0.43, 10.03], [0.26, 3.18, 10.06], [1.99, 5.02, 11.19], [2.98, 2.25, 11.12], [3.59, 4.17, 12.35], [1.39, 1.39, 12.35], [2.98, 0.55, 13.57], [2.0, 3.33, 13.57], [4.98, 4.86, 14.71], [0.0, 2.08, 14.71], [1.24, 3.68, 15.27], [3.73, 0.89, 15.27], [2.49, 4.86, 15.83], [2.49, 2.08, 15.83], [4.49, 0.55, 16.97], [0.49, 3.33, 16.97], [3.88, 4.17, 18.19], [1.1, 1.39, 18.19], [0.49, 5.01, 19.4], [4.49, 2.23, 19.4], [2.49, 0.7, 20.55], [2.49, 3.48, 20.55], [3.73, 1.89, 21.1], [1.24, 4.67, 21.1], [0.0, 0.7, 21.66], [4.98, 3.48, 21.66], [2.0, 5.01, 22.81], [2.98, 2.23, 22.81], [3.59, 4.17, 24.02], [1.39, 1.39, 24.02], [3.0, 0.59, 25.17], [2.04, 3.31, 25.27], [5.0, 4.86, 26.45], [0.06, 2.0, 26.44], [1.26, 3.55, 26.97], [3.77, 0.73, 26.84], [2.47, 4.85, 27.62], [2.59, 2.09, 27.57], [4.41, 0.51, 28.68], [0.65, 3.17, 28.7], [1.41, 0.94, 29.05], [3.76, 9.47, 6.94], [0.46, 10.29, 7.84], [4.38, 7.65, 7.79], [2.32, 6.31, 8.92], [2.75, 9.22, 8.88], [3.7, 7.29, 9.45], [1.23, 10.12, 9.5], [4.81, 5.99, 10.03], [0.26, 8.75, 10.06], [1.99, 10.58, 11.19], [2.98, 7.81, 11.12], [3.59, 9.74, 12.35], [1.39, 6.95, 12.35], [2.98, 6.12, 13.57], [2.0, 8.9, 13.57], [4.98, 10.43, 14.71], [0.0, 7.65, 14.71], [1.24, 9.24, 15.27], [3.73, 6.46, 15.27], [2.49, 10.43, 15.83], [2.49, 7.65, 15.83], [4.49, 6.12, 16.97], [0.49, 8.9, 16.97], [3.88, 9.74, 18.19], [1.1, 6.95, 18.19], [0.49, 10.57, 19.4], [4.49, 7.79, 19.4], [2.49, 6.26, 20.55], [2.49, 9.05, 20.55], [3.73, 7.45, 21.1], [1.24, 10.23, 21.1], [0.0, 6.26, 21.66], [4.98, 9.05, 21.66], [2.0, 10.57, 22.81], [2.98, 7.79, 22.81], [3.59, 9.74, 24.02], [1.39, 6.95, 24.02], [2.96, 6.1, 25.24], [2.02, 8.87, 25.43], [-0.01, 10.4, 26.67], [4.87, 7.7, 26.59], [1.26, 9.15, 27.1], [3.75, 6.29, 26.92], [2.45, 10.45, 27.63], [2.37, 7.45, 27.69], [4.46, 6.06, 28.7], [0.73, 8.79, 28.96], [1.22, 6.82, 29.38], [3.76, 15.03, 6.94], [0.46, 15.85, 7.84], [4.38, 13.21, 7.79], [2.32, 11.88, 8.92], [2.75, 14.79, 8.88], [3.7, 12.85, 9.45], [1.23, 15.69, 9.5], [4.81, 11.55, 10.03], [0.26, 14.31, 10.06], [1.99, 16.15, 11.19], [2.98, 13.38, 11.12], [3.59, 15.3, 12.35], [1.39, 12.52, 12.35], [2.98, 11.68, 13.57], [2.0, 14.46, 13.57], [4.98, 15.99, 14.71], [0.0, 13.21, 14.71], [1.24, 14.8, 15.27], [3.73, 12.02, 15.27], [2.49, 15.99, 15.83], [2.49, 13.21, 15.83], [4.49, 11.68, 16.97], [0.49, 14.46, 16.97], [3.88, 15.3, 18.19], [1.1, 12.52, 18.19], [0.49, 16.14, 19.4], [4.49, 13.36, 19.4], [2.49, 11.83, 20.55], [2.49, 14.61, 20.55], [3.73, 13.02, 21.1], [1.24, 15.8, 21.1], [0.0, 11.83, 21.66], [4.98, 14.61, 21.66], [2.0, 16.14, 22.81], [2.98, 13.36, 22.81], [3.59, 15.3, 24.02], [1.39, 12.52, 24.02], [2.97, 11.68, 25.29], [1.93, 14.59, 25.17], [4.75, 15.82, 26.5], [0.1, 13.12, 26.42], [1.19, 14.53, 26.88], [3.73, 11.84, 27.1], [2.22, 16.22, 27.57], [2.62, 13.39, 27.36], [4.26, 12.11, 28.81], [0.79, 14.36, 28.73], [0.96, 12.85, 30.34], [1.21, 12.05, 53.41], [3.69, 10.34, 52.62], [3.7, 15.52, 52.75], [1.21, 9.39, 51.01], [1.21, 14.5, 50.93], [3.7, 12.32, 50.16], [3.7, 16.46, 48.68], [1.21, 10.39, 48.03], [1.21, 13.69, 47.75], [3.7, 11.18, 46.28], [3.7, 14.49, 45.99], [1.2, 8.41, 45.34], [1.21, 12.58, 43.88], [3.7, 10.31, 43.22], [3.7, 15.35, 42.95], [1.21, 9.51, 41.47], [1.21, 14.56, 41.19], [3.7, 12.29, 40.54], [3.7, 16.46, 39.07], [1.21, 10.39, 38.42], [1.21, 13.69, 38.14], [3.7, 11.18, 36.66], [3.7, 14.49, 36.38], [1.24, 8.48, 35.62], [1.17, 12.43, 34.02], [3.7, 10.14, 33.56], [3.6, 15.37, 33.43], [1.15, 9.69, 31.25], [1.09, 14.96, 31.82], [3.49, 14.9, 29.31], [1.21, 3.7, 53.41], [3.69, 2.0, 52.62], [3.7, 7.17, 52.75], [1.21, 1.05, 51.01], [1.21, 6.15, 50.93], [3.7, 3.97, 50.16], [3.7, 8.11, 48.68], [1.21, 2.04, 48.03], [1.21, 5.35, 47.75], [3.7, 2.84, 46.28], [3.7, 6.14, 45.99], [1.2, 16.76, 45.34], [1.21, 4.24, 43.88], [3.7, 1.97, 43.22], [3.7, 7.01, 42.95], [1.21, 1.17, 41.47], [1.21, 6.21, 41.19], [3.7, 3.94, 40.54], [3.7, 8.11, 39.07], [1.21, 2.04, 38.42], [1.21, 5.35, 38.14], [3.7, 2.84, 36.66], [3.7, 6.14, 36.38], [1.18, 16.76, 35.78], [1.27, 4.27, 34.37], [3.55, 1.92, 33.8], [3.79, 6.99, 33.11], [1.04, 1.42, 32.14], [1.34, 5.68, 31.63], [3.58, 3.99, 29.71]], "largest_force_eV_per_A": 0.121}, "notes_on_the_results": {"warnings": ["SnWO₄'s bare levels, and so the dipole, are those of its partly filled plane, and may be far from a real surface's. So may the line-up, where the crystals hardly bond.", "In r²SCAN's narrower gaps the two crystals' bands overlap, so charge that passes between them may make the offsets too small.", "The joined cell has rearranged, moving an atom of Sr in Sr₂Ge by 3.1 Å, and another search could end elsewhere."]}, "run_times": ["structure search with the learned potential PET-MAD and D3 (204 atoms): 764 s on 16 vCPUs (AMD EPYC).", "r²SCAN+rVV10 potentials and edges of a bulk crystal in our DFT code, 2 runs (12 to 24 atoms): 7 to 9 s each on 16 vCPUs (AMD EPYC).", "HSE06 band edges of a bulk crystal in our DFT code (24 atoms): 11 s on 60 vCPUs (AMD EPYC).", "HSE06 band edges of a bulk crystal in our DFT code (12 atoms): 15 s on 16 vCPUs (Intel Xeon).", "r²SCAN+rVV10 relaxation of a slab in our DFT code, 4 runs (60 to 204 atoms): 69 to 3,681 s each on 16 vCPUs (AMD EPYC, Intel Xeon).", "r²SCAN+rVV10 single point of a slab in our DFT code, 3 runs (60 to 204 atoms): 48 to 425 s each on 16 vCPUs (AMD EPYC)."]}